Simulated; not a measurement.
{"series": "Wet etching by HF₂⁻, with 3 further water molecules: Si(NH₂)–NHSiH₃, with NH₂ or NHSiH₃ on the centre", "what_changes": "the number of NHSiH₃ groups on the centre", "about": "These values are gathered from the members' own records, and the series may have further members that aren't given here. A pair of members is compared in the methods that have both. The methods disagree on it if two put it in opposite orders, each by more than any stated margin, and it's otherwise too close to tell if one is within that margin. Signs are counted likewise. A percentage is null where the mean size is within the margin. Agreement between methods doesn't show that they're right.", "quantities": [{"quantity": "the free-energy barrier at 25 °C, in kJ/mol, as the largest rise from the separate reactants, their complex or an intermediate", "methods_and_checks": ["Each cluster is a free molecule, whose name gives the bond that breaks after a dash, or as atoms 1 and 2 of its SMILES, and one step's rate isn't a film's etch rate. The functionals' values are def2-TZVPD single points by PySCF 2.15.1, in SMD water unless another continuum is named, on B3LYP-D4's structures, which a learned potential proposed, and with B3LYP-D4's vibrations. Any CCSD(T) is Psi4 1.11's DLPNO, with MP2's correction to the basis limit and ωB97M-V's solvation. The separate reactants are the cluster alone, and the etchant with its waters, each at 1 mol/L but for water, which is pure. Every method's barrier is along the path whose top is the lowest found by ωB97M-V, though it may start from a minimum beside that path, and every method's highest free energy is on that same path, which needn't be the lowest by the other methods. These calculations missed their check against measurements. ωB97M-V's barriers are 13 kJ/mol (17%) off on average for molecules in water, and order 49 of 53 clearly different pairs rightly, but its differences are about as far off as the measured ones are large. Against films' etch rates it's 27 kJ/mol (30%) off for Si, Ge and their compounds, and 44 (54%) too low for metals' oxides. It orders only 24 of 35 clear pairs of films rightly, and wrongly makes nitride faster than silica in dilute HF, and Ge slower than Si in H₂O₂."]}, {"quantity": "the path's highest free energy above the separate reactants at 25 °C, in kJ/mol", "methods_and_checks": ["Each cluster is a free molecule, whose name gives the bond that breaks after a dash, or as atoms 1 and 2 of its SMILES, and one step's rate isn't a film's etch rate. The functionals' values are def2-TZVPD single points by PySCF 2.15.1, in SMD water unless another continuum is named, on B3LYP-D4's structures, which a learned potential proposed, and with B3LYP-D4's vibrations. Any CCSD(T) is Psi4 1.11's DLPNO, with MP2's correction to the basis limit and ωB97M-V's solvation. The separate reactants are the cluster alone, and the etchant with its waters, each at 1 mol/L but for water, which is pure. Every method's barrier is along the path whose top is the lowest found by ωB97M-V, though it may start from a minimum beside that path, and every method's highest free energy is on that same path, which needn't be the lowest by the other methods. These calculations missed their check against measurements. ωB97M-V's barriers are 13 kJ/mol (17%) off on average for molecules in water, and order 49 of 53 clearly different pairs rightly, but its differences are about as far off as the measured ones are large. Against films' etch rates it's 27 kJ/mol (30%) off for Si, Ge and their compounds, and 44 (54%) too low for metals' oxides. It orders only 24 of 35 clear pairs of films rightly, and wrongly makes nitride faster than silica in dilute HF, and Ge slower than Si in H₂O₂."], "members": [{"member": "Si(NH₂)₃–NHSiH₃", "ωB97M-V": 50.3, "PBE0-D3(BJ)": 42.3, "r²SCAN-D4": 31.2, "LC-ωPBE-D3(BJ)": 47.6, "CCSD(T)": 58.0, "ωB97M-V in C-PCM": 62.1}, {"member": "Si(NHSiH₃)(NH₂)₂–NHSiH₃", "ωB97M-V": 50.4, "PBE0-D3(BJ)": 43.9, "r²SCAN-D4": 30.7, "LC-ωPBE-D3(BJ)": 49.0, "ωB97M-V in C-PCM": 54.3}, {"member": "Si(NHSiH₃)₂(NH₂)–NHSiH₃", "ωB97M-V": 54.8, "PBE0-D3(BJ)": 52.1, "r²SCAN-D4": 36.6, "LC-ωPBE-D3(BJ)": 57.0, "ωB97M-V in C-PCM": 60.2}], "agreement": {"margin": 4.0, "all methods": {"on_each_member's_sign": {"agree": 3, "disagree": 0}, "on_each_pair's_order": {"agree": 1, "disagree": 0, "too_close_to_tell": 2}}, "PBE0-D3(BJ) against ωB97M-V": {"on_each_member's_sign": {"agree": 3, "disagree": 0}, "on_each_pair's_order": {"agree": 2, "disagree": 0, "too_close_to_tell": 1}, "mean_difference": -5.73, "mean_absolute_difference_as_percent_of_the_mean_size": 11.1, "mean_absolute_difference_in_changes_between_members_as_percent_of_their_mean_size": null}, "r²SCAN-D4 against ωB97M-V": {"on_each_member's_sign": {"agree": 3, "disagree": 0}, "on_each_pair's_order": {"agree": 2, "disagree": 0, "too_close_to_tell": 1}, "mean_difference": -19.0, "mean_absolute_difference_as_percent_of_the_mean_size": 36.7, "mean_absolute_difference_in_changes_between_members_as_percent_of_their_mean_size": null}, "LC-ωPBE-D3(BJ) against ωB97M-V": {"on_each_member's_sign": {"agree": 3, "disagree": 0}, "on_each_pair's_order": {"agree": 2, "disagree": 0, "too_close_to_tell": 1}, "mean_difference": -0.633, "mean_absolute_difference_as_percent_of_the_mean_size": 4.1, "mean_absolute_difference_in_changes_between_members_as_percent_of_their_mean_size": null}, "ωB97M-V in C-PCM against ωB97M-V": {"on_each_member's_sign": {"agree": 3, "disagree": 0}, "on_each_pair's_order": {"agree": 1, "disagree": 0, "too_close_to_tell": 2}, "mean_difference": 7.03, "mean_absolute_difference_as_percent_of_the_mean_size": 13.6, "mean_absolute_difference_in_changes_between_members_as_percent_of_their_mean_size": null}}}]}